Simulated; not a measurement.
{"reaction": "Ta(CH3)3Cl2 + HCOOH → Ta(HCOO)(CH3)3Cl + HCl", "what": "Protolysis in the gas: the HCOO of HCOOH takes the place of Cl on Ta, and that leaves with its H.", "abbreviations": {"HCOO": "formate"}, "about": "One reaction of two uncharged molecules in the gas. The first is a precursor for atomic layer or chemical vapour deposition, a fragment of one or the product of its earlier exchanges, and the other a co-reactant, etchant, by-product or radical that it may meet. Such reactions run where doses overlap, and are only analogues of those on a surface. The reaction was listed by rule, so the same pair may react faster in another way, and its molecules may never have been made. Each is taken as a monomer, though some, such as BH3 and many of Al's, dimerise. Formulas show which atoms are joined, and no multiple bonds.", "method": {"program": "PySCF 2.15.1, in Gaussian basis sets with density fitting. Elements beyond Kr have scalar-relativistic core potentials, and lighter ones no relativity.", "search": "The learned potential OrbMol-v2 searched each molecule's shapes, conformers and spins. It sought the path from random guesses with the bonds half made, and by drawing the free molecules together, and followed each saddle down on both sides. Isomers of one complex are taken to interconvert freely.", "structures": "The lowest few forms of each molecule and the lowest path's saddles were relaxed in ωB97X-D3(BJ), in def2-TZVP with def2-SVP on C and H. So were that path's intermediates, and the reactants' complex and the deepest one where the potential binds them by over 34 kJ/mol, in one whole spin. That functional also gave the harmonic vibrations (by finite differences), the dipoles, the Mayer bond orders and the Hirshfeld charges, whose free atoms are spherical, spin-restricted Hartree–Fock ones.", "energies": "Single points on those structures in def2-TZVPD, with no counterpoise correction. ωB97M-V is the main method, and each molecule has the spin that is lowest in it. Open shells are unrestricted, and so is a singlet saddle, pair's complex or molecule with a partly filled d shell, where ωB97X-D3(BJ) finds that lower. Those states were tested for stability only in that functional, from which the others start. The d⁰ molecules of Cr, Ru and Os were tested too, unless a doubt says otherwise, but are taken as open shells only where all four functionals prefer that by 8 kJ/mol or more, since exact exchange favours it. Other singlet molecules are restricted and untested. r²SCAN has no exact exchange, and usually puts barriers too low. Spin–orbit coupling is left out, but for the levels of free O, OH and halogen atoms, which are from separate first-order PBE0 runs in our DFT code.", "CCSD(T)": "On restricted Hartree–Fock orbitals with a frozen core, in def2-TZVPP, plus MP2's change on going to def2-QZVPP. It isn't extrapolated to a complete basis. Transition metals' outer s and p shells, and the d shells of Ga to Br and In to I, are correlated in these valence bases with no counterpoise correction, which overbinds their saddles and complexes (by up to 26 kJ/mol, or 39%, in a few tests in MP2).", "thermal_terms": "Ideal gases at 1 bar, of rigid rotors with unscaled harmonic vibrations, each in one conformer. The entropy of modes under about 100 cm⁻¹ is damped by Grimme's formula. All the methods share these terms.", "rates": "Transition-state theory from the free reactants over each saddle, with Eckart's tunnelling. That is in series with their meeting, as hard spheres 5 Å across, and with the products' parting, by detailed balance with such a meeting (or for a single product, with its falling apart at kT/h). They're forward rates, in the limit of high pressure, with any complex in a steady state. An error of 10 kJ/mol changes one eightfold at 300 °C. The shared entropies' error can be tenfold too, and isn't in the spread."}, "known_errors": ["Against measurements on small molecules, ωB97M-V missed three of our five marks. Its reaction enthalpies are off by 7 kJ/mol on average (8%) in 27 cases with no transition metal, which passed, and by 20 (24%) in 14 with one, which missed. Its 16 rates of abstraction are off threefold on average, which passed. Its 12 other rates are off twentyfold, and their changes between like cases by 106%, which missed. The worst are its only two of transition metals: Ti(NMe2)4 with NH3 is ten million times too slow, for no known reason, and Fe(CO)4 with H2, which changes spin, 20,000 times too fast. Its 20 activation energies are off by 7 kJ/mol (42%), which missed. In that order CCSD(T), which lacks that Ti case, is off by 6%, 16%, elevenfold, eightfold and 21%. Four more cases have no calculated rate. Nearly all the rates are of silanes and germanes, and none is of Mo, W, Ru, Rh or Ir, nor of an exchange between centres, a silylation, an addition to an oxo or a transfer of O.", "In 47 random cases with a rate, most of them small, a separate search from other random starts gave one over ten times higher in 1 (2%), by 300,000 times, and over ten times lower in 2.", "DFT refines only the potential's lowest saddle for a stage, unless that fails. "], "molecules": {"Ta(CH3)3Cl2": {"spin": "singlet", "reacting_bonds": ["Ta–Cl 2.33 Å, order 1.11"], "charges_e": ["Ta +0.68"], "dipole_D": 0.05, "symmetry_number": 6}, "HCOOH": {"spin": "singlet", "reacting_bonds": ["H–O 0.97 Å, order 0.95"], "dipole_D": 1.52, "symmetry_number": 1}, "Ta(HCOO)(CH3)3Cl": {"search": "This form is from a further search, which made its ligands change places. It's 2 kJ/mol under the first search's in ωB97M-V, from which the path was sought.", "spin": "singlet", "reacting_bonds": ["Ta–O 2.22 Å, order 0.52; summed over that group's 2 donor atoms, 1.03"], "charges_e": ["Ta +0.71"], "dipole_D": 2.67, "symmetry_number": 1}, "HCl": {"spin": "singlet", "reacting_bonds": ["H–Cl 1.28 Å, order 0.99"], "dipole_D": 1.26, "symmetry_number": 1}}, "reaction_enthalpy_at_298_K_kJ_mol": {"ωB97M-V": 12.9, "PW6B95-D3(BJ)": 18.1, "PBE0-D3(BJ)": 24.8, "r²SCAN-D4": 16.2, "CCSD(T)": 8.3, "range": "16.5 kJ/mol, 103% of their mean size", "signs": "agree"}, "of_which_zero_point_kJ_mol": -8.1, "reaction_entropy_at_298_K_J_mol_K": -30.7, "ωB97M-V_reaction_free_energy_at_1_bar_kJ_mol": {"100 °C": 23.7, "200 °C": 25.6, "300 °C": 27.1, "400 °C": 28.4}, "paths": [{"whole_spin": "singlet", "tries": 128, "path": "The lowest found. A lower one may exist.", "stages": [{"saddle_between": "the reactants' complex and the products' complex, by descents on the potential, whose saddle is like this one", "imaginary_mode_cm-1": "178i", "enthalpy_over_the_free_reactants_at_298_K_kJ_mol": {"ωB97M-V": -4.3, "PW6B95-D3(BJ)": 2.1, "PBE0-D3(BJ)": -2.0, "r²SCAN-D4": -10.5, "CCSD(T)": -2.3, "range": "12.6 kJ/mol, of values near zero", "signs": "differ"}, "of_which_zero_point_kJ_mol": -6.1, "entropy_at_298_K_J_mol_K": -184.3, "parting": ["Ta–Cl 2.90 Å, order 0.36", "H–O 1.39 Å, order 0.25"], "forming": ["Ta–O 2.06 Å, order 0.65; summed over that group's 2 donor atoms, 0.69", "H–Cl 1.42 Å, order 0.69"], "charge_on_the_first_reactants_atoms_e": 0.01, "structure_Å": "Ta 0.00 0.00 0.00; C 0.86 -1.31 -1.47; H 0.20 -1.74 -2.24; H 1.42 -2.14 -1.00; H 1.59 -0.63 -1.96; C 1.02 1.87 -0.14; H 2.10 1.71 -0.30; H 0.91 2.43 0.81; H 0.63 2.49 -0.96; C -1.80 0.32 1.13; H -1.75 1.42 1.30; H -1.76 -0.18 2.11; H -2.76 0.08 0.65; Cl 1.27 -0.74 1.76; Cl -1.49 -2.49 0.04; O -1.20 0.56 -1.58; C -2.17 0.06 -2.24; H -2.57 0.70 -3.05; O -2.67 -1.05 -2.06; H -2.13 -1.82 -1.03"}], "lowest_complexes_found": [{"what": "the reactants' complex", "enthalpy_over_the_free_reactants_at_298_K_kJ_mol": {"ωB97M-V": -39.8, "PW6B95-D3(BJ)": -32.5, "PBE0-D3(BJ)": -32.7, "r²SCAN-D4": -36.5, "range": "7.3 kJ/mol, 21% of their mean size", "signs": "agree"}, "entropy_at_298_K_J_mol_K": -165.2, "parting": ["Ta–Cl 2.40 Å, order 0.93", "H–O 0.99 Å, order 0.89"], "forming": ["Ta–O 2.48 Å, order 0.22", "H–Cl 2.14 Å, order 0.12"], "charge_on_the_first_reactants_atoms_e": -0.13}]}], "rates": {"°C": [100, 200, 300, 400], "log10_rate_constant_cm3_per_molecule_and_s": {"ωB97M-V": [-15.4, -15.3, -15.2, -15.1], "PW6B95-D3(BJ)": [-16.3, -16.0, -15.8, -15.6], "PBE0-D3(BJ)": [-15.7, -15.6, -15.4, -15.2], "r²SCAN-D4": [-14.6, -14.6, -14.6, -14.6], "CCSD(T)": [-15.7, -15.5, -15.4, -15.2], "range": [1.7, 1.4, 1.2, 1.0]}, "ωB97M-V_log10_chance_per_collision": [-6.0, -5.9, -5.8, -5.7], "ωB97M-V_limited_at_300_°C_by": "a saddle", "ωB97M-V_tunnelling_factor_at_the_highest_saddle": [1.0, 1.0, 1.0, 1.0]}, "run_times": ["search over shapes, conformers and spins, with the learned potential OrbMol-v2, 4 runs (2 to 18 atoms): 10 to 47 s each on 4 vCPUs (AMD EPYC, Intel Xeon).", "ωB97X-D3(BJ) relaxations and vibrations, and single points in four functionals, in PySCF, 3 runs (15 to 18 atoms): 556 to 2,089 s each on 8 vCPUs (AMD EPYC).", "ωB97X-D3(BJ) relaxations and vibrations, and single points in four functionals, in PySCF, 2 runs (2 to 5 atoms): 8 to 63 s each on 4 vCPUs (AMD EPYC).", "search for a reaction's path, with the learned potential OrbMol-v2, 2 runs (20 atoms): 659 to 752 s each on 16 vCPUs (AMD EPYC).", "ωB97X-D3(BJ) saddle search and vibrations, and single points in four functionals, in PySCF (20 atoms): 2,121 s on 8 vCPUs (AMD EPYC).", "ωB97X-D3(BJ) relaxation of a complex, its vibrations, and single points in four functionals, in PySCF (20 atoms): 1,618 s on 8 vCPUs (AMD EPYC).", "CCSD(T) in a triple-zeta basis, and MP2 in that and a quadruple-zeta one, in PySCF, 2 runs (18 to 20 atoms): 6,252 to 10,801 s each on 32 vCPUs (AMD EPYC, Intel Xeon).", "CCSD(T) in a triple-zeta basis, and MP2 in that and a quadruple-zeta one, in PySCF (15 atoms): 2,307 s on 16 vCPUs (AMD EPYC).", "CCSD(T) in a triple-zeta basis, and MP2 in that and a quadruple-zeta one, in PySCF, 2 runs (2 to 5 atoms): 4 to 26 s each on 4 vCPUs (AMD EPYC).", "search for forms with the ligands in other places, with the learned potential OrbMol-v2 (18 atoms): 52 s on 4 vCPUs (AMD EPYC)."]}